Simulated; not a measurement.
{"series": "Adsorption of light diatomic gases on a free monolayer of WS₂", "what_changes": "the molecule", "about": "These values are gathered from the members' own records, and the series may have further members that aren't given here. A pair of members is compared in the methods that have both. The methods disagree on it if two put it in opposite orders, each by more than any stated margin, and it's otherwise too close to tell if one is within that margin. Signs are counted likewise. A percentage is null where the mean size is within the margin. Agreement between methods doesn't show that they're right.", "quantities": [{"quantity": "adsorption energy, in eV", "methods_and_checks": ["Plane-wave PAW DFT, with one adsorbate in a periodic slab's cell. A learned potential proposed the poses, r²SCAN+rVV10 relaxed the best, and the other functionals took its lowest structure, which they relaxed again on metals and left as it was elsewhere, so another form may be lower in them. Each value is for the lowest structure found in which the adsorbate stays whole, counted from the clean slab and the free adsorbate, and is negative for binding. A member that reacted in every start, or in effect in its lowest structure, is missing. Reactions weren't searched for and no barrier was calculated, so a member with no remark on a lower product may be only metastable too. Members can also differ in their cell, as each one's coverage shows, and unlike surfaces in their slab's thickness and in how fully they're ended."], "members": [{"member": "H2", "note": "0.7 per nm²; no bond to the surface; its class is unchecked against measurements", "r²SCAN+rVV10": -0.03, "rev-vdW-DF2": -0.04, "RPBE-D3": -0.06, "HSE06-D3": -0.07, "ωB97M-V": -0.05}, {"member": "N2", "note": "0.7 per nm²; no bond to the surface; its class is unchecked against measurements", "r²SCAN+rVV10": -0.09, "rev-vdW-DF2": -0.09, "RPBE-D3": -0.12, "HSE06-D3": -0.15, "ωB97M-V": -0.11}, {"member": "CO", "note": "0.7 per nm²; no bond to the surface; its class is unchecked against measurements", "r²SCAN+rVV10": -0.1, "rev-vdW-DF2": -0.1, "RPBE-D3": -0.14, "HSE06-D3": -0.17, "ωB97M-V": -0.12}, {"member": "NO", "note": "0.7 per nm²; no bond to the surface; its class is unchecked against measurements", "r²SCAN+rVV10": -0.13, "rev-vdW-DF2": -0.13, "RPBE-D3": -0.13, "HSE06-D3": -0.15, "ωB97M-V": -0.12}, {"member": "O2", "note": "0.7 per nm²; no bond to the surface; its class is unchecked against measurements", "r²SCAN+rVV10": -0.11, "rev-vdW-DF2": -0.09, "RPBE-D3": -0.1, "HSE06-D3": -0.12, "ωB97M-V": -0.11}], "agreement": {"margin": 0.05, "all methods": {"on_each_member's_sign": {"agree": 4, "disagree": 0, "too_close_to_tell": 1}, "on_each_pair's_order": {"agree": 2, "disagree": 0, "too_close_to_tell": 8}}, "rev-vdW-DF2 against r²SCAN+rVV10": {"on_each_member's_sign": {"agree": 4, "disagree": 0, "too_close_to_tell": 1}, "on_each_pair's_order": {"agree": 2, "disagree": 0, "too_close_to_tell": 8}, "mean_difference": 0.002, "mean_absolute_difference_as_percent_of_the_mean_size": 6.5, "mean_absolute_difference_in_changes_between_members_as_percent_of_their_mean_size": null}, "RPBE-D3 against r²SCAN+rVV10": {"on_each_member's_sign": {"agree": 4, "disagree": 0, "too_close_to_tell": 1}, "on_each_pair's_order": {"agree": 3, "disagree": 0, "too_close_to_tell": 7}, "mean_difference": -0.018, "mean_absolute_difference_as_percent_of_the_mean_size": 23.9, "mean_absolute_difference_in_changes_between_members_as_percent_of_their_mean_size": null}, "HSE06-D3 against r²SCAN+rVV10": {"on_each_member's_sign": {"agree": 4, "disagree": 0, "too_close_to_tell": 1}, "on_each_pair's_order": {"agree": 3, "disagree": 0, "too_close_to_tell": 7}, "mean_difference": -0.04, "mean_absolute_difference_as_percent_of_the_mean_size": 43.5, "mean_absolute_difference_in_changes_between_members_as_percent_of_their_mean_size": null}, "ωB97M-V against r²SCAN+rVV10": {"on_each_member's_sign": {"agree": 4, "disagree": 0, "too_close_to_tell": 1}, "on_each_pair's_order": {"agree": 4, "disagree": 0, "too_close_to_tell": 6}, "mean_difference": -0.01, "mean_absolute_difference_as_percent_of_the_mean_size": 15.2, "mean_absolute_difference_in_changes_between_members_as_percent_of_their_mean_size": null}}}]}